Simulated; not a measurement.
{"material": "P-3m1 La₂O₃(01-11) on R-3m GeSb₂Te₄(0001)", "family": "junctions of semiconductors and insulators", "design": {"substrate": "GeSb2Te4", "film": "La2O3", "fit": 1}, "method": "One abrupt interface between two stoichiometric slabs in vacuum, at 0 K, with the film strained to the substrate. Indices are on the axes of each space group's standard setting. Each crystal was relaxed beforehand in r²SCAN+rVV10 in VASP. The learned potential PET-MAD ranked its faces and endings, and with D3 chose the arrangement, and but for magnetic metals and some other magnets set the film's thinning and inner displacements and each slab's far face, which DFT holds as they are. r²SCAN+rVV10 in our DFT code (PAW, 480 eV, dipole correction) relaxed up to 6 Å on each side of the interface, and the same atoms of each slab alone, for up to three pairs of endings. The values are those of the pair with the highest work of separation less the cost of its two cuts, which is the potential's less what the bare slabs gain in DFT. Band edges are those of the unstrained bulk crystals in HSE06, plus any spin–orbit shift, lined up by the atoms' potentials in each slab's middle, and followed to the interface along any field there. The spin–orbit shifts of GeSb₂Te₄ are HSE06's own, on that build. They're how far the whole zone's edges move, against the mean potential, when the coupling is turned on. The spin–orbit shifts of La₂O₃ are from r²SCAN in VASP.", "check_against_measurements": {"summary": "The valence offsets were compared with published measurements on 103 pairs, whatever face was measured, and the conduction offsets on 40, many of them derived from measured gaps. They were 0.91 and 0.93 eV off (root mean square). Half of the valence offsets were within 0.38 eV, but 19 missed by over 1 eV, and the worst by 3.9 eV. Sorted afterwards, those with a face that is said to be made neutral by a partly filled plane, or with a warning of a field, did no better than predicting no change, and those with a gap of over 6 eV were about 1.2 eV off. The work and the dipole are unchecked. About a fifth of the library was added after this comparison: most of its magnets, ordered alloys and semimetals, every crystal of over 24 atoms, and those with Pr, Nd or a noble gas.", "properties": {"valence offset": {"bar": "missed, with a mean error in a change of 0.92 eV, against a bar of 0.35 and 1.76 for predicting no change", "least_change_taken_as_resolved": "0.95 eV"}, "conduction offset": {"bar": "missed, with a mean error in a change of 0.70 eV, against a bar of 0.35 and 1.42 for predicting no change", "least_change_taken_as_resolved": "0.95 eV"}}}, "known_limit": "Our DFT code often warns that a k-mesh, which is shifted off Γ, lacks the crystal's symmetry. For 107 bulk crystals with that warning, the HSE06 gaps were within 0.1 eV of VASP's. Its effect on the slabs is untested.", "warnings": ["GeSb₂Te₄ is a small ordered cell, which stands for a crystal whose mixed atoms are usually disordered. Its gap and band edges may differ from a random one's by a few tenths of an eV.", "Nothing tests how far the two crystals would react in time, or whether this interface could be grown. Other faces, endings or oxygen contents can give very different values."], "caution": "Some of these results are doubtful; see the notes after them.", "substrate": {"formula": "GeSb2Te4", "space_group": "R-3m", "lattice_lengths_A": [4.26, 4.26, 41.25], "face": "(0001)", "cells_in_the_ending": 1, "outer_planes_before_relaxing": "Te, Sb at 1.7 Å", "on_the_relaxed_bare_face": "each element's outermost atom lies at a depth of 0.0 Å for Te, 1.7 Å for Sb and 5.4 Å for Ge", "hse06_gap_eV": 0.12, "r2scan_rvv10_gap_without_spin_orbit_coupling_eV": 0.31, "spin_orbit_coupling_included": true, "bare_ionisation_energy_eV": 4.59, "bare_electron_affinity_eV": 4.46}, "film": {"formula": "La2O3", "space_group": "P-3m1", "lattice_lengths_A": [3.924, 3.924, 6.077], "face": "(01-11)", "cells_in_the_ending": 1, "outer_planes_before_relaxing": "O, LaO at 0.8 Å, La at 1.2 Å, O at 1.9 Å", "on_the_relaxed_bare_face": "each element's outermost atom lies at a depth of 0.0 Å for O and 0.6 Å for La", "note": "The lattice lengths are the unstrained crystal's, and the bare levels the strained film's.", "hse06_gap_eV": 5.27, "r2scan_rvv10_gap_without_spin_orbit_coupling_eV": 4.18, "spin_orbit_coupling_included": true, "bare_ionisation_energy_eV": 5.96, "bare_electron_affinity_eV": 0.68}, "fit": "4 cells of La₂O₃(01-11) on 7 of GeSb₂Te₄(0001), with [1-213] along [10-10], in 110.0 Å² and 238 atoms; the film is strained by +3.1% and −2.4% in the plane and +0.6% along its normal", "values": {"valence_offset_eV": -1.65, "conduction_offset_eV": 3.49, "work_of_separation_J_per_m2": 0.37, "shortest_distance_across_A": 3.1, "interface_dipole_eV": -0.29, "alignment": "straddling (type I), with the lower conduction edge in GeSb₂Te₄ and the higher valence edge in GeSb₂Te₄"}, "standard_errors": {}, "definitions": {"valence_offset_eV": "The film's valence edge less the substrate's.", "conduction_offset_eV": "The film's conduction edge less the substrate's.", "work_of_separation_J_per_m2": "The energy to part the interface into two relaxed slabs, with the film still strained.", "shortest_distance_across_A": "The shortest distance between an atom of the substrate and one of the film.", "interface_dipole_eV": "How far joining raises the film's levels against the substrate's, from where a common vacuum level puts them."}, "search": ["the learned potential PET-MAD, with D3's dispersion, relaxed 32 placings, and has a work of separation of 0.50 J/m² for this one", "GeSb₂Te₄ ends, before relaxing and in one cell of its face, in Te, Sb at 1.7 Å", "La₂O₃ ends, before relaxing and in one cell of its face, in O, LaO at 0.8 Å, La at 1.2 Å, O at 1.9 Å"], "other_endings": [], "bonding": "shortest distance across 3.10 Å (O–Te, the film's atom first); contacts within 1.17 times their covalent radii and 0.7 Å of both atoms' shortest: La–Te 5.5 per nm² at 3.40–3.90 Å", "structure": {"cell_A": [[0.0, 7.378, 0.0], [-14.909, -3.689, 0.0], [0.0, 0.0, 60.48]], "symbols": "Te Sb Te Ge Te Sb Te Te Sb Te Ge Te Sb Te Te Sb Te Ge Te Sb Te Te Sb Te Ge Te Sb Te Te Sb Te Ge Te Sb Te Te Sb Te Ge Te Sb Te Te Sb Te Ge Te Sb Te Te Sb Te Ge Te Sb Te Te Sb Te Ge Te Sb Te Te Sb Te Ge Te Sb Te Te Sb Te Ge Te Sb Te Te Sb Te Ge Te Sb Te Te Sb Te Ge Te Sb Te Te Sb Te Ge Te Sb Te O La O La O O La O La O O La O La O O La O La O O La O La O O La O La O O La O La O O La O La O O La O La O O La O La O O La O La O O La O La O O La O La O O La O La O O La O La O O La O La O O La O La O O La O La O O La O La O O La O La O O La O La O O La O La O O La O La O O La O La O O La O La O O La O La O O La O La O O La O La O", "substrate_atoms": 98, "positions_from_the_learned_potential_A": [[-12.78, 2.46, 6.94], [-10.64, 1.23, 8.64], [-12.78, 0.0, 10.65], [-12.78, 2.46, 12.31], [-10.65, 1.23, 14.0], [-10.65, 3.69, 16.01], [-12.78, 2.46, 17.71], [-10.65, 1.23, 20.66], [-12.78, 0.0, 22.36], [-12.78, 2.46, 24.37], [-10.65, 1.23, 26.06], [-10.68, 3.7, 27.72], [-12.86, 2.48, 29.71], [-10.66, 1.28, 31.35], [-8.52, 2.46, 6.94], [-6.38, 1.23, 8.64], [-8.52, 0.0, 10.65], [-8.52, 2.46, 12.31], [-6.39, 1.23, 14.0], [-6.39, 3.69, 16.01], [-8.52, 2.46, 17.71], [-6.39, 1.23, 20.66], [-8.52, 0.0, 22.36], [-8.52, 2.46, 24.37], [-6.39, 1.23, 26.06], [-6.4, 3.7, 27.7], [-8.55, 2.51, 29.69], [-6.4, 1.27, 31.28], [-10.65, -1.23, 6.94], [-8.51, 4.92, 8.64], [-10.65, 3.69, 10.65], [-10.65, -1.23, 12.31], [-8.52, 4.92, 14.0], [-8.52, -0.0, 16.01], [-10.65, -1.23, 17.71], [-8.52, 4.92, 20.66], [-10.65, 3.69, 22.36], [-10.65, -1.23, 24.37], [-8.52, 4.92, 26.06], [-8.49, -0.02, 27.77], [-10.69, -1.23, 29.73], [-8.53, 4.89, 31.48], [-4.26, 2.46, 6.94], [-2.12, 1.23, 8.64], [-4.26, 0.0, 10.65], [-4.26, 2.46, 12.31], [-2.13, 1.23, 14.0], [-2.13, 3.69, 16.01], [-4.26, 2.46, 17.71], [-2.13, 1.23, 20.66], [-4.26, 0.0, 22.36], [-4.26, 2.46, 24.37], [-2.13, 1.23, 26.06], [-2.1, 3.69, 27.72], [-4.26, 2.44, 29.7], [-2.15, 1.22, 31.34], [-6.39, -1.23, 6.94], [-4.25, 4.92, 8.64], [-6.39, 3.69, 10.65], [-6.39, -1.23, 12.31], [-4.26, 4.92, 14.0], [-4.26, -0.0, 16.01], [-6.39, -1.23, 17.71], [-4.26, 4.92, 20.66], [-6.39, 3.69, 22.36], [-6.39, -1.23, 24.37], [-4.26, 4.92, 26.06], [-4.25, 0.0, 27.79], [-6.43, -1.28, 29.75], [-4.23, 4.89, 31.55], [-14.91, -1.23, 6.94], [-12.77, -2.46, 8.64], [-14.91, -3.69, 10.65], [-14.91, -1.23, 12.31], [-12.78, -2.46, 14.0], [-12.78, -0.0, 16.01], [-14.91, -1.23, 17.71], [-12.78, -2.46, 20.66], [-14.91, -3.69, 22.36], [-14.91, -1.23, 24.37], [-12.78, -2.46, 26.06], [-12.74, -0.0, 27.73], [-0.02, 2.42, 29.73], [-12.78, -2.5, 31.44], [-2.13, 6.15, 6.94], [-14.9, 1.23, 8.64], [-2.13, 3.69, 10.65], [-2.13, 6.15, 12.31], [-0.0, 4.92, 14.0], [-0.0, 7.38, 16.01], [-2.13, 6.15, 17.71], [-0.0, 4.92, 20.66], [-2.13, 3.69, 22.36], [-2.13, 6.15, 24.37], [-0.0, 4.92, 26.06], [-0.02, 0.03, 27.76], [-2.21, 6.08, 29.76], [-14.9, 1.25, 31.51], [-8.5, 1.57, 53.54], [-10.1, 0.01, 52.93], [-7.57, -1.58, 52.48], [-9.01, 3.62, 52.38], [-6.87, 2.96, 51.72], [-9.89, -0.44, 50.66], [-7.74, -1.15, 50.02], [-9.08, 3.91, 49.83], [-10.42, 1.62, 49.45], [-8.28, 0.96, 48.79], [-7.57, -1.61, 47.69], [-9.15, 4.17, 47.0], [-10.49, 1.87, 46.76], [-8.11, 0.48, 46.51], [-9.69, -1.11, 45.82], [-8.99, 3.66, 44.71], [-10.57, 2.06, 44.02], [-8.18, 0.68, 43.77], [-9.53, -1.62, 43.52], [-7.38, 5.08, 42.83], [-10.41, 1.55, 41.72], [-8.26, 0.88, 41.03], [-9.6, -1.43, 40.79], [-7.22, 4.57, 40.54], [-8.8, 2.97, 39.84], [-8.1, 0.4, 38.77], [-9.68, -1.18, 38.07], [-7.29, 4.84, 37.78], [-8.64, 2.53, 37.53], [-10.21, 0.88, 36.9], [-9.47, -1.64, 35.81], [-7.34, 5.11, 35.1], [-5.11, 3.84, 35.12], [-9.96, 0.46, 34.62], [-7.85, -0.18, 34.04], [-12.22, 0.65, 53.54], [-13.82, -0.91, 52.93], [-11.3, -2.5, 52.48], [-12.73, 2.7, 52.38], [-10.59, 2.04, 51.72], [-13.62, -1.36, 50.66], [-11.47, -2.07, 50.02], [-12.8, 2.99, 49.83], [-14.15, 0.7, 49.45], [-12.0, 0.04, 48.79], [-11.3, -2.53, 47.69], [-12.87, 3.25, 47.0], [-14.22, 0.95, 46.76], [-11.84, -0.44, 46.51], [-13.42, -2.04, 45.82], [-12.72, 2.74, 44.71], [-14.29, 1.14, 44.02], [-11.91, -0.24, 43.77], [-13.26, -2.55, 43.52], [-11.11, 4.16, 42.83], [-14.13, 0.63, 41.72], [-11.99, -0.04, 41.03], [-13.33, -2.35, 40.79], [-10.95, 3.65, 40.54], [-12.53, 2.05, 39.84], [-11.83, -0.52, 38.76], [-13.4, -2.1, 38.04], [-11.03, 3.92, 37.75], [-12.37, 1.6, 37.51], [-13.94, -0.04, 36.84], [-13.19, -2.53, 35.77], [-11.07, 4.19, 35.08], [-8.78, 2.91, 35.11], [-13.69, -0.44, 34.56], [-11.56, -1.08, 34.05], [-1.04, 3.42, 53.54], [-2.64, 1.86, 52.93], [-0.12, 0.27, 52.48], [-1.55, 5.47, 52.38], [-14.32, 1.12, 51.72], [-2.43, 1.4, 50.66], [-0.28, 0.7, 50.02], [-1.62, 5.75, 49.83], [-2.96, 3.46, 49.45], [-0.82, 2.81, 48.79], [-0.11, 0.24, 47.69], [-1.69, 6.02, 47.0], [-3.04, 3.71, 46.76], [-0.66, 2.33, 46.51], [-2.23, 0.73, 45.82], [-1.53, 5.51, 44.71], [-3.11, 3.91, 44.02], [-0.73, 2.53, 43.77], [-2.08, 0.22, 43.52], [-14.84, 3.23, 42.83], [-2.95, 3.4, 41.72], [-0.8, 2.72, 41.03], [-2.15, 0.42, 40.79], [-14.68, 2.72, 40.54], [-1.35, 4.81, 39.84], [-0.63, 2.26, 38.76], [-2.22, 0.67, 38.06], [-14.74, 3.01, 37.73], [-1.18, 4.38, 37.51], [-2.75, 2.74, 36.89], [-2.03, 0.26, 35.79], [-14.82, 3.3, 35.08], [-12.54, 2.03, 35.09], [-2.56, 2.36, 34.6], [-0.41, 1.72, 34.07], [-4.77, 2.49, 53.54], [-6.37, 0.93, 52.93], [-3.84, -0.65, 52.48], [-5.28, 4.55, 52.38], [-3.14, 3.88, 51.72], [-6.16, 0.48, 50.66], [-4.01, -0.23, 50.02], [-5.35, 4.83, 49.83], [-6.69, 2.54, 49.45], [-4.55, 1.88, 48.79], [-3.84, -0.68, 47.69], [-5.42, 5.1, 47.0], [-6.76, 2.79, 46.76], [-4.38, 1.41, 46.51], [-5.96, -0.19, 45.82], [-5.26, 4.58, 44.71], [-6.84, 2.99, 44.02], [-4.46, 1.6, 43.77], [-5.8, -0.7, 43.52], [-3.65, 6.0, 42.83], [-6.68, 2.48, 41.72], [-4.53, 1.8, 41.03], [-5.88, -0.5, 40.79], [-3.49, 5.49, 40.54], [-5.07, 3.89, 39.84], [-4.36, 1.33, 38.77], [-5.95, -0.26, 38.09], [-3.55, 5.79, 37.78], [-4.91, 3.45, 37.53], [-6.48, 1.81, 36.94], [-5.76, -0.7, 35.83], [-3.63, 6.07, 35.1], [-1.43, 4.82, 35.12], [-6.27, 1.4, 34.65], [-4.15, 0.78, 34.06]], "relaxed_positions_A": [[-12.78, 2.46, 6.94], [-10.64, 1.23, 8.64], [-12.78, 0.0, 10.65], [-12.78, 2.46, 12.31], [-10.65, 1.23, 14.0], [-10.65, 3.69, 16.01], [-12.78, 2.46, 17.71], [-10.65, 1.23, 20.66], [-12.78, 0.0, 22.36], [-12.78, 2.46, 24.37], [-10.65, 1.23, 26.06], [-10.67, 3.71, 27.72], [-12.85, 2.51, 29.74], [-10.67, 1.3, 31.37], [-8.52, 2.46, 6.94], [-6.38, 1.23, 8.64], [-8.52, 0.0, 10.65], [-8.52, 2.46, 12.31], [-6.39, 1.23, 14.0], [-6.39, 3.69, 16.01], [-8.52, 2.46, 17.71], [-6.39, 1.23, 20.66], [-8.52, 0.0, 22.36], [-8.52, 2.46, 24.37], [-6.39, 1.23, 26.06], [-6.39, 3.71, 27.71], [-8.54, 2.52, 29.72], [-6.4, 1.26, 31.32], [-10.65, -1.23, 6.94], [-8.51, 4.92, 8.64], [-10.65, 3.69, 10.65], [-10.65, -1.23, 12.31], [-8.52, 4.92, 14.0], [-8.52, 0.0, 16.01], [-10.65, -1.23, 17.71], [-8.52, 4.92, 20.66], [-10.65, 3.69, 22.36], [-10.65, -1.23, 24.37], [-8.52, 4.92, 26.06], [-8.51, -0.0, 27.75], [-10.7, -1.23, 29.75], [-8.52, 4.92, 31.49], [-4.26, 2.46, 6.94], [-2.12, 1.23, 8.64], [-4.26, 0.0, 10.65], [-4.26, 2.46, 12.31], [-2.13, 1.23, 14.0], [-2.13, 3.69, 16.01], [-4.26, 2.46, 17.71], [-2.13, 1.23, 20.66], [-4.26, 0.0, 22.36], [-4.26, 2.46, 24.37], [-2.13, 1.23, 26.06], [-2.1, 3.71, 27.73], [-4.25, 2.43, 29.73], [-2.14, 1.23, 31.4], [-6.39, -1.23, 6.94], [-4.25, 4.92, 8.64], [-6.39, 3.69, 10.65], [-6.39, -1.23, 12.31], [-4.26, 4.92, 14.0], [-4.26, 0.0, 16.01], [-6.39, -1.23, 17.71], [-4.26, 4.92, 20.66], [-6.39, 3.69, 22.36], [-6.39, -1.23, 24.37], [-4.26, 4.92, 26.06], [-4.25, -0.0, 27.76], [-6.44, -1.26, 29.74], [-4.26, 4.91, 31.5], [-14.91, -1.23, 6.94], [-12.77, -2.46, 8.64], [-14.91, -3.69, 10.65], [-14.91, -1.23, 12.31], [-12.78, -2.46, 14.0], [-12.78, 0.0, 16.01], [-14.91, -1.23, 17.71], [-12.78, -2.46, 20.66], [-14.91, -3.69, 22.36], [-14.91, -1.23, 24.37], [-12.78, -2.46, 26.06], [-12.75, 0.01, 27.73], [-0.02, 2.42, 29.77], [-12.78, -2.46, 31.49], [-2.13, 6.15, 6.94], [-14.9, 1.23, 8.64], [-2.13, 3.69, 10.65], [-2.13, 6.15, 12.31], [0.0, 4.92, 14.0], [0.0, 7.38, 16.01], [-2.13, 6.15, 17.71], [0.0, 4.92, 20.66], [-2.13, 3.69, 22.36], [-2.13, 6.15, 24.37], [0.0, 4.92, 26.06], [-0.01, 0.02, 27.75], [-2.19, 6.11, 29.75], [-14.91, 1.27, 31.48], [-8.5, 1.64, 53.62], [-10.1, 0.08, 53.02], [-7.57, -1.51, 52.57], [-9.01, 3.69, 52.46], [-6.87, 3.02, 51.81], [-9.89, -0.38, 50.75], [-7.74, -1.08, 50.11], [-9.08, 3.97, 49.91], [-10.42, 1.68, 49.54], [-8.28, 1.03, 48.87], [-7.57, -1.54, 47.78], [-9.15, 4.24, 47.09], [-10.49, 1.93, 46.84], [-8.11, 0.55, 46.6], [-9.69, -1.05, 45.9], [-8.99, 3.73, 44.8], [-10.57, 2.13, 44.1], [-8.18, 0.75, 43.86], [-9.53, -1.56, 43.61], [-7.38, 5.14, 42.92], [-10.41, 1.62, 41.81], [-8.26, 0.94, 41.12], [-9.6, -1.36, 40.87], [-7.22, 4.63, 40.62], [-8.8, 3.04, 39.93], [-8.09, 0.42, 38.84], [-9.66, -1.16, 38.14], [-7.28, 4.86, 37.79], [-8.63, 2.54, 37.61], [-10.2, 0.9, 36.94], [-9.47, -1.62, 35.85], [-7.33, 5.1, 35.18], [-5.06, 3.84, 35.13], [-9.95, 0.44, 34.68], [-7.84, -0.2, 34.02], [-12.23, 0.71, 53.62], [-13.83, -0.85, 53.02], [-11.3, -2.43, 52.57], [-12.74, 2.77, 52.46], [-10.6, 2.1, 51.81], [-13.62, -1.3, 50.75], [-11.47, -2.0, 50.11], [-12.81, 3.05, 49.91], [-14.15, 0.76, 49.54], [-12.01, 0.1, 48.87], [-11.3, -2.46, 47.78], [-12.88, 3.32, 47.09], [-14.22, 1.01, 46.84], [-11.84, -0.37, 46.6], [-13.42, -1.97, 45.9], [-12.72, 2.81, 44.8], [-14.3, 1.21, 44.1], [-11.91, -0.17, 43.86], [-13.26, -2.48, 43.61], [-11.11, 4.22, 42.92], [-14.14, 0.7, 41.81], [-11.99, 0.02, 41.12], [-13.33, -2.28, 40.87], [-10.95, 3.71, 40.62], [-12.53, 2.11, 39.93], [-11.81, -0.5, 38.83], [-13.39, -2.07, 38.12], [-11.01, 3.93, 37.76], [-12.36, 1.62, 37.6], [-13.93, -0.01, 36.92], [-13.2, -2.51, 35.83], [-11.06, 4.17, 35.17], [-8.76, 2.91, 35.12], [-13.69, -0.45, 34.65], [-11.56, -1.11, 34.0], [-1.04, 3.48, 53.62], [-2.64, 1.92, 53.02], [-0.12, 0.33, 52.57], [-1.55, 5.53, 52.46], [-14.32, 1.18, 51.81], [-2.44, 1.47, 50.75], [-0.29, 0.76, 50.11], [-1.62, 5.82, 49.91], [-2.97, 3.53, 49.54], [-0.82, 2.87, 48.87], [-0.12, 0.3, 47.78], [-1.69, 6.08, 47.09], [-3.04, 3.78, 46.84], [-0.66, 2.39, 46.6], [-2.24, 0.8, 45.9], [-1.54, 5.57, 44.8], [-3.11, 3.97, 44.1], [-0.73, 2.59, 43.86], [-2.08, 0.29, 43.61], [-14.84, 3.3, 42.92], [-2.96, 3.46, 41.81], [-0.81, 2.79, 41.12], [-2.15, 0.48, 40.87], [-14.68, 2.79, 40.62], [-1.35, 4.88, 39.93], [-0.62, 2.28, 38.83], [-2.21, 0.7, 38.14], [-14.73, 3.02, 37.76], [-1.17, 4.4, 37.6], [-2.74, 2.77, 36.95], [-2.02, 0.27, 35.84], [-14.79, 3.28, 35.16], [-12.52, 2.03, 35.11], [-2.54, 2.33, 34.69], [-0.4, 1.69, 34.02], [-4.77, 2.56, 53.62], [-6.37, 1.0, 53.02], [-3.85, -0.59, 52.57], [-5.28, 4.61, 52.46], [-3.14, 3.95, 51.81], [-6.16, 0.55, 50.75], [-4.01, -0.16, 50.11], [-5.35, 4.9, 49.91], [-6.69, 2.61, 49.54], [-4.55, 1.95, 48.87], [-3.84, -0.62, 47.78], [-5.42, 5.16, 47.09], [-6.77, 2.86, 46.84], [-4.38, 1.47, 46.6], [-5.96, -0.13, 45.9], [-5.26, 4.65, 44.8], [-6.84, 3.05, 44.1], [-4.46, 1.67, 43.86], [-5.8, -0.64, 43.61], [-3.66, 6.07, 42.92], [-6.68, 2.54, 41.81], [-4.53, 1.87, 41.12], [-5.88, -0.44, 40.87], [-3.5, 5.56, 40.62], [-5.08, 3.96, 39.93], [-4.35, 1.35, 38.84], [-5.94, -0.23, 38.16], [-3.54, 5.79, 37.79], [-4.9, 3.48, 37.61], [-6.47, 1.84, 36.98], [-5.75, -0.68, 35.87], [-3.61, 6.05, 35.17], [-1.37, 4.8, 35.12], [-6.25, 1.38, 34.72], [-4.13, 0.75, 34.03]], "largest_force_eV_per_A": 0.018}, "notes_on_the_results": {"warnings": ["Spin–orbit coupling may close or invert GeSb₂Te₄'s gap, so its edges may be out by a few tenths of an eV.", "The comparison with measurements had no search of the whole zone, and took every spin–orbit shift from r²SCAN, so it doesn't test how the edges of GeSb₂Te₄ are found here."]}, "run_times": ["structure search with the learned potential PET-MAD and D3 (238 atoms): 416 s on 16 vCPUs (AMD EPYC).", "r²SCAN+rVV10 potentials and edges of a bulk crystal in our DFT code, 2 runs (5 to 7 atoms): 6 to 18 s each on 16 vCPUs (AMD EPYC, Intel Xeon).", "HSE06 band edges of a bulk crystal in our DFT code, 2 runs (5 to 7 atoms): 7 to 31 s each on 16 vCPUs (AMD EPYC).", "r²SCAN+rVV10 relaxation of a slab in our DFT code, 3 runs (98 to 238 atoms): 167 to 3,959 s each on 16 vCPUs (AMD EPYC).", "r²SCAN+rVV10 single point of a slab in our DFT code (238 atoms): 560 s on 60 vCPUs (Intel Xeon).", "r²SCAN+rVV10 single point of a slab in our DFT code, 2 runs (98 to 140 atoms): 167 to 200 s each on 16 vCPUs (AMD EPYC).", "HSE06 band edges of GeSb₂Te₄, at listed points and over the zone, in our DFT code (7 atoms): 35 s on 16 vCPUs (Intel Xeon).", "HSE06 band edges of GeSb₂Te₄ over the zone, without and with spin–orbit coupling, each started from r²SCAN, in our DFT code (7 atoms): 131 s on 16 vCPUs (Intel Xeon).", "HSE06 band edges of La₂O₃, at listed points and over the zone, in our DFT code (5 atoms): 16 s on 16 vCPUs (Intel Xeon)."]}